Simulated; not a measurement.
{"formula": "LiCm(CN2)2", "space_group": "P2_1/m", "property": "magnetic ordering temperature, exchange couplings and magnons", "method": {"name": "r²SCAN fit to collinear orders' energies, with a classical Monte Carlo", "program": "The DFT code and UppASD 6.0.2", "known_error": "Our tests had too few crystals with such spins to give its error."}, "notes": ["These values belong to the calculated collinear order, which may well not be the real one, and another order would have others.", "The couplings are from the energies of collinear orders, with the relaxed crystal held. 15 runs were made, in cells of up to 32 atoms. The k-meshes have 30 to 60 points.", "The Curie–Weiss temperature is much rougher than an ordering temperature, and can have the wrong sign where couplings compete.", "With the same couplings, quantum spins S would have mean-field and Curie–Weiss temperatures (S + 1)/S times as large as these classical ones.", "The remaining notes are on the crystal's structure and ground state.", "Nearly all the compounds of Cm from which the hull is built are copies of like elements' compounds, so a missing competing phase is likelier than usual.", "The gap in r²SCAN is typically 20 to 30% too narrow, by our tests.", "With spin–orbit coupling a gap in r²SCAN is usually too narrow, so it needn't be nearer the real one than the gap without.", "r²SCAN can choose the wrong magnetic order, or give one to a crystal that really has none."], "caution": "Some of these results are doubtful; see the notes after them.", "structure": {"cell": {"a": 5.404, "b": 3.622, "c": 9.991, "beta": 100.88}, "sites": [["Li", "2e", 0.0852, 0.25, 0.3525], ["Cm", "2e", 0.5272, 0.25, 0.8084], ["C", "2e", 0.7136, 0.25, 0.4708], ["C", "2e", 0.9212, 0.25, 0.1088], ["N", "2e", 0.1471, 0.25, 0.1561], ["N", "2e", 0.6926, 0.25, 0.0666], ["N", "2e", 0.6955, 0.25, 0.3451], ["N", "2e", 0.745, 0.25, 0.5945]], "relaxed_in": "r²SCAN", "starting_structure": "a guess, made by putting other elements into another crystal's structure, with its cell estimated from like compounds, by learned potentials and a fit to DFT's volumes"}, "values": {"neel_temperature_K": null}, "ground_state": {"method": "r²SCAN", "program": "dft", "energy_above_hull_meV_per_atom": 6, "magnetic_order": "antiferromagnetic"}, "notes_on_the_results": {"notes": ["Because of the f moments of Cm, none of the figures below is given as a value.", "They are fitted to E = −Σ J e·e over pairs of unit vectors, so a positive J favours parallel spins. There are 6 couplings, out to 6.5 Å, which take in those of longer bonds. The model lacks a coupling between spins two steps apart along a row of neighbours, at 7.2 Å, which no order in a merely doubled cell can show. The fit misses the energies by 0.04 meV per spin, where those energies span 5.7 meV per spin. The spins are Cm 7.0 μB, by the orders' net moments. Spin–orbit coupling is left out, and the functional describes the f moments of Cm badly, so what follows may be far from the truth.", "The chief couplings in meV, each with the first atom's number of such neighbours and how their spins lie: Cm–Cm −2.19 (2 at 3.62 Å, opposed), −0.53 (2 at 4.30 Å, half opposed), −0.20 (2 at 5.40 Å, parallel), −0.05 (2 at 6.06 Å, half opposed), −0.29 (2 at 6.38 Å, half opposed), −0.12 (4 at 6.51 Å, opposed).", "All of one atom's couplings add up to: Cm +4.46 meV. In such a sum each counts as positive where it favours this order. In the model, parallel spins lie 5.7 meV per spin above this order, with the structure held.", "Cooled in UppASD, the model ends in a spiral or canted state, 0.04 meV per spin below this order. That gain is 1.7% of the cooled state's energy. In that state the Cm–Cm pairs at 4.30 Å that are parallel in this order have a mean cosine of −0.09, and the Cm–Cm pairs at 4.30 Å that are opposed in this order have a mean cosine of −0.09. The gain is under twice what the fit misses its own energies by, so it doesn't show which state is really lower.", "In a classical Monte Carlo (UppASD) the cooled state orders at 3.4 K, against 17 K in mean field. That state isn't the collinear order that was calculated. In two directions or three the order has next to no stiffness against a slow twist, since its couplings are weak there, or cancel. The Monte Carlo's figure then rests on what little holds the order together, and on the shape of the sample that was simulated, so it isn't given as a value. Whether and where the real crystal orders would also depend on quantum fluctuations and on the anisotropy, which is left out. The Curie–Weiss temperature is −27 K for these classical spins."]}, "run_times": {"this_property": ["r²SCAN single point, 13 runs (32 atoms, spin-polarised): from 8 s to 53 s (both of those: 30 k-points) on 16 vCPUs, summing to 4.8 min.", "r²SCAN single point, 2 runs (16 atoms, 60 k-points, spin-polarised): 39 to 77 s each on 4 vCPUs (Intel Xeon).", "UppASD, classical Heisenberg Monte Carlo temperature scan with the model's ground state (4 spins and 28 couplings per cell, supercells of some thousands of spins): 22 s on 16 vCPUs (Intel Xeon).", "Together these used 90 vCPU-minutes."]}}